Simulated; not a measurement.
{"material": "P6₃/mmc C(0001) on Cmc2₁ Y₃GaO₆(110)", "family": "metals on semiconductors and insulators", "design": {"substrate": "Y3GaO6", "film": "C P6_3/mmc", "fit": 1}, "method": "One abrupt interface between two stoichiometric slabs in vacuum, at 0 K, with the film strained to the substrate. Indices are on the axes of each space group's standard setting. Each crystal was relaxed beforehand in r²SCAN+rVV10 in VASP. The learned potential PET-MAD ranked its faces and endings, and with D3 chose the arrangement, and but for magnetic metals and some other magnets set the film's thinning and inner displacements and each slab's far face, which DFT holds as they are. r²SCAN+rVV10 in our DFT code (PAW, 480 eV, dipole correction) relaxed up to 6 Å on each side of the interface, and the same atoms of each slab alone, for up to three pairs of endings. The values are those of the pair with the highest work of separation less the cost of its two cuts, which is the potential's less what the bare slabs gain in DFT. Band edges are those of the unstrained bulk crystals in HSE06, plus any spin–orbit shift from r²SCAN in VASP, lined up by the atoms' potentials in each slab's middle, and followed to the interface along any field there.", "check_against_measurements": {"summary": "The barriers were compared with published measurements on 249 pairs, whatever face was measured and with a pair's two barriers related by its measured gap, and were 0.45 eV off for electrons and 0.53 for holes (root mean square), with the largest misses on wide gaps. Their differences between two substrates under one metal beat predicting none, though for electrons only narrowly without the gaps of over 5 eV, but those between two metals on one substrate didn't: they were 0.44 eV off against 0.38, though 70% of those measured at 0.2 eV or more had the right sign. The works were compared with those of 62 pairs, mostly from liquid drops on ceramics or glass and then raised by 28% (the median by which the solid metals' calculated surface energies exceed their liquids' measured surface tensions), and were 0.76 J/m² too high on average, most of all on nitrides, SiC and diamond, and their differences were worse than predicting none (1.04 against 0.54 J/m²). The dipole is unchecked. Where two metals' barriers were calculated to differ by 0.65 eV or more, the measured difference was typically a third of that, so a ranking of metals is the calculation's, and may not hold in real contacts. The 25 electron barriers that were calculated at 0.6 eV or less, with 1.5 eV or more for holes, were 0.5 eV too low on average. About a fifth of the library was added after this comparison: most of its magnets, ordered alloys and semimetals, every crystal of over 24 atoms, and those with Pr, Nd or a noble gas. Eleven electron barriers with those metals, seven of them Cr's, were then 0.77 eV off, or 0.43 without Cr on BN, which was 2.2 eV too low. Three more were stopped unfinished.", "properties": {"electron barrier": {"bar": "missed, with an error in a change of substrate of 0.63 eV, against a bar of 0.40 and 1.31 for predicting no change", "least_change_taken_as_resolved": "0.65 eV"}, "hole barrier": {"bar": "missed, with an error in a change of substrate of 0.80 eV, against a bar of 0.40 and 1.71 for predicting no change", "least_change_taken_as_resolved": "0.8 eV"}}, "failed": {"a barrier's change between two metals on one substrate": "an error of 0.44 eV, against a bar of 0.40 and 0.38 for predicting no change", "work of separation": "an error in a change of 1.04 J/m², against a bar of 0.45 and 0.54 for predicting no change"}}, "known_limit": "Against measurements of liquid metals on crystals with a gap, this method's works of separation did worse than predicting no change. They are those of ideal, clean faces, and can be many times the measured ones, above all on diamond, SiC and nitrides.", "warnings": ["Nothing tests how far the two crystals would react in time, or whether this interface could be grown. Other faces, endings or oxygen contents can give very different values."], "caution": "Some of these results are doubtful; see the notes after them.", "substrate": {"formula": "Y3GaO6", "space_group": "Cmc2_1", "lattice_lengths_A": [8.82, 11.061, 5.396], "face": "(110)", "cells_in_the_ending": 1, "outer_planes_before_relaxing": "O, YO at 0.4 Å, GaO at 1.1 Å, YO at 1.9 Å", "on_the_relaxed_bare_face": "each element's outermost atom lies at a depth of 0.0 Å for O, 0.3 Å for Y and 0.7 Å for Ga", "hse06_gap_eV": 5.43, "r2scan_rvv10_gap_without_spin_orbit_coupling_eV": 4.34, "spin_orbit_coupling_included": true, "bare_ionisation_energy_eV": 6.37, "bare_electron_affinity_eV": 0.93}, "film": {"formula": "C", "space_group": "P6_3/mmc", "lattice_lengths_A": [2.456, 2.456, 6.64], "face": "(0001)", "cells_in_the_ending": 1, "outer_planes_before_relaxing": "C₂, C₂ at 3.3 Å", "note": "The lattice lengths are the unstrained crystal's, and the bare levels the strained film's.", "bare_work_function_eV": 4.46}, "fit": "14 cells of C(0001) on 2 of Y₃GaO₆(110), with [10-10] along [1-12], in 76.3 Å² and 232 atoms; the film is strained by +4.7% and −0.3% in the plane and +0.4% along its normal", "values": {"electron_barrier_eV": 3.89, "hole_barrier_eV": 1.54, "work_of_separation_J_per_m2": 0.38, "shortest_distance_across_A": 2.85, "interface_dipole_eV": -0.37}, "standard_errors": {"electron_barrier_eV": 0.09, "hole_barrier_eV": 0.09, "interface_dipole_eV": 0.09}, "definitions": {"electron_barrier_eV": "The substrate's conduction edge less the Fermi level.", "hole_barrier_eV": "The Fermi level less the substrate's valence edge.", "work_of_separation_J_per_m2": "The energy to part the interface into two relaxed slabs, with the film still strained.", "shortest_distance_across_A": "The shortest distance between an atom of the substrate and one of the film.", "interface_dipole_eV": "How far joining raises the film's levels against the substrate's, from where a common vacuum level puts them.", "standard_errors": "Rough allowances for tied endings, a field in a slab, charge in r²SCAN's bands or a semimetal's gap on the k-mesh. They aren't statistical, and leave out the method's own error."}, "search": ["the learned potential PET-MAD, with D3's dispersion, relaxed 32 placings, and has a work of separation of 0.31 J/m² for this one", "Y₃GaO₆ ends, before relaxing and in one cell of its face, in O, YO at 0.4 Å, GaO at 1.1 Å, YO at 1.9 Å", "C ends, before relaxing and in one cell of its face, in C₂, C₂ at 3.3 Å"], "other_endings": [], "bonding": "shortest distance across 2.85 Å (C–O, the film's atom first); contacts within 1.17 times their covalent radii and 0.7 Å of both atoms' shortest: C–Y 1.3 per nm² at 3.10 Å", "structure": {"cell_A": [[5.396, 7.073, 0.0], [-5.396, 7.073, 0.0], [0.0, 0.0, 46.08]], "symbols": "O Y O Ga O Y O O Y O O Y O O Y O Ga O Y O O Y O Ga O Y O O Y O O Y O O Y O Ga O Y O O Y O Ga O Y O O Y O O Y O O Y O Ga O Y O O Y O Ga O Y O O Y O O Y O O Y O Ga O Y O O Y O Ga O Y O O Y O O Y O O Y O Ga O Y O O Y O Ga O Y O O Y O O Y O O Y O Ga O Y O C C C C C C C C C C C C C C C C C C C C C C C C C C C C C C C C C C C C C C C C C C C C C C C C C C C C C C C C C C C C C C C C C C C C C C C C C C C C C C C C C C C C C C C C C C C C C C C C C C C C C C C C C C C C C C C C", "substrate_atoms": 120, "positions_from_the_learned_potential_A": [[1.51, 6.77, 6.53], [2.26, 4.75, 6.81], [1.37, 2.82, 6.77], [-3.19, 8.33, 7.26], [-1.4, 8.45, 7.59], [-0.22, 13.74, 8.19], [-1.47, 11.81, 8.07], [1.18, 4.93, 8.63], [-0.04, 3.0, 8.72], [-4.13, 8.16, 8.95], [3.99, 6.8, 10.08], [2.69, 4.8, 10.25], [-1.48, 10.0, 10.46], [1.21, 3.19, 10.76], [-2.96, 8.41, 10.86], [1.4, 6.39, 11.47], [4.98, 6.58, 11.63], [-1.39, 12.17, 12.24], [-0.25, 10.22, 12.36], [-1.2, 7.91, 12.7], [-3.89, 8.59, 13.24], [2.45, 6.28, 13.57], [1.31, 4.33, 13.7], [-3.12, 9.92, 14.3], [-1.3, 10.11, 14.45], [-0.25, 8.1, 15.02], [3.92, 6.24, 15.19], [1.22, 6.53, 15.42], [0.0, 4.61, 15.71], [1.31, 2.59, 15.88], [-1.39, 8.41, 16.95], [2.7, 6.38, 17.12], [-1.48, 11.54, 17.4], [1.22, 4.76, 17.64], [-2.95, 9.97, 17.81], [-3.99, 7.96, 18.38], [-0.42, 8.15, 18.53], [4.01, 6.67, 19.13], [-0.25, 11.79, 19.26], [-1.2, 9.49, 19.59], [1.5, 3.09, 20.13], [-2.95, 7.85, 20.47], [1.31, 5.9, 20.59], [2.28, 4.43, 21.18], [-1.3, 11.68, 21.34], [-0.26, 9.65, 21.97], [-1.48, 7.8, 22.06], [-4.17, 8.07, 22.37], [-0.01, 6.19, 22.6], [1.3, 4.2, 22.73], [-1.43, 9.9, 23.84], [-2.74, 7.99, 24.13], [3.88, 6.08, 24.2], [1.23, 6.27, 24.76], [2.5, 4.35, 24.63], [1.32, 2.55, 25.23], [-0.48, 9.74, 25.52], [-1.32, 8.19, 26.01], [-0.44, 13.33, 26.09], [-1.2, 11.28, 26.22], [-3.88, 6.77, 6.53], [-3.14, 4.75, 6.81], [1.37, 9.89, 6.77], [2.21, 8.33, 7.26], [3.99, 8.45, 7.59], [-0.22, 6.66, 8.19], [-1.47, 4.74, 8.07], [1.18, 12.0, 8.63], [-0.04, 10.07, 8.72], [1.27, 8.16, 8.95], [-1.4, 6.8, 10.08], [-2.71, 4.8, 10.25], [-1.48, 2.92, 10.46], [1.21, 10.26, 10.76], [2.44, 8.41, 10.86], [-4.0, 6.39, 11.47], [-0.42, 6.58, 11.63], [-1.39, 5.1, 12.24], [-0.25, 3.15, 12.36], [4.2, 7.91, 12.7], [1.5, 8.59, 13.24], [-2.95, 6.28, 13.57], [1.31, 11.4, 13.7], [2.28, 9.92, 14.3], [-1.3, 3.04, 14.45], [-0.25, 1.02, 15.02], [-1.48, 6.24, 15.19], [-4.18, 6.53, 15.42], [0.0, 11.69, 15.71], [1.31, 9.66, 15.88], [4.01, 8.41, 16.95], [-2.7, 6.38, 17.12], [-1.48, 4.47, 17.4], [1.22, 11.84, 17.64], [2.45, 9.97, 17.81], [1.4, 7.96, 18.38], [-0.42, 1.08, 18.53], [-1.39, 6.67, 19.13], [-0.25, 4.72, 19.26], [-1.2, 2.41, 19.59], [1.5, 10.16, 20.13], [2.45, 7.85, 20.47], [-4.09, 5.9, 20.59], [-3.11, 4.43, 21.18], [-1.3, 4.6, 21.34], [-0.26, 2.58, 21.97], [3.92, 7.8, 22.06], [1.22, 8.07, 22.37], [-0.01, 13.27, 22.61], [1.3, 11.28, 22.74], [-1.43, 2.84, 23.84], [2.66, 8.0, 24.12], [-1.52, 6.08, 24.2], [-4.17, 6.26, 24.8], [-2.9, 4.35, 24.65], [1.31, 9.62, 25.24], [-0.47, 2.67, 25.51], [4.08, 8.19, 26.0], [-0.42, 6.26, 26.07], [-1.18, 4.22, 26.23], [-2.89, 8.48, 39.55], [2.0, 2.76, 39.55], [-2.94, 8.43, 35.98], [1.04, 1.52, 35.98], [-2.87, 8.48, 32.48], [2.02, 2.76, 32.49], [-2.9, 8.47, 29.01], [1.08, 1.56, 29.01], [2.89, 3.93, 39.55], [2.38, 5.28, 39.55], [2.84, 3.88, 35.98], [1.43, 4.05, 35.98], [2.91, 3.94, 32.48], [2.41, 5.29, 32.48], [2.87, 3.91, 29.01], [1.46, 4.07, 29.0], [-0.19, 12.02, 39.55], [4.69, 6.29, 39.55], [-0.24, 11.96, 35.98], [3.74, 5.06, 35.98], [-0.17, 12.02, 32.49], [4.72, 6.3, 32.48], [-0.21, 11.99, 29.02], [3.77, 5.09, 29.02], [0.19, 0.4, 39.55], [-0.32, 1.75, 39.55], [0.15, 0.34, 35.98], [4.12, 7.58, 35.98], [0.22, 0.4, 32.47], [-0.29, 1.75, 32.47], [0.18, 0.39, 29.0], [4.15, 7.62, 29.01], [0.58, 2.92, 39.55], [0.07, 4.27, 39.55], [0.53, 2.87, 35.98], [-0.89, 3.04, 35.98], [0.61, 2.93, 32.48], [0.09, 4.28, 32.47], [0.56, 2.9, 29.01], [-0.86, 3.07, 29.04], [0.96, 5.45, 39.55], [0.45, 6.8, 39.55], [0.92, 5.4, 35.98], [-0.5, 5.56, 35.98], [0.99, 5.46, 32.48], [0.48, 6.81, 32.47], [0.95, 5.42, 28.99], [-0.48, 5.59, 29.02], [3.28, 6.46, 39.55], [2.77, 7.81, 39.55], [3.23, 6.41, 35.98], [1.81, 6.57, 35.98], [3.3, 6.46, 32.48], [2.79, 7.81, 32.48], [3.26, 6.44, 29.0], [1.84, 6.61, 28.98], [3.66, 8.99, 39.55], [-2.24, 3.26, 39.55], [3.61, 8.93, 35.98], [2.2, 9.1, 35.98], [3.69, 8.99, 32.48], [-2.22, 3.27, 32.48], [3.65, 8.97, 29.03], [2.23, 9.13, 29.02], [-1.35, 4.44, 39.55], [-1.86, 5.79, 39.55], [-1.4, 4.39, 35.98], [-2.81, 4.55, 35.98], [-1.33, 4.44, 32.48], [-1.83, 5.79, 32.47], [-1.37, 4.41, 29.06], [-2.78, 4.58, 29.04], [-0.96, 6.97, 39.55], [-1.47, 8.31, 39.55], [-1.01, 6.91, 35.98], [-2.43, 7.08, 35.98], [-0.94, 6.97, 32.47], [-1.45, 8.32, 32.47], [-0.98, 6.95, 29.01], [-2.4, 7.12, 29.01], [-0.58, 9.49, 39.55], [-1.09, 10.84, 39.55], [-0.63, 9.44, 35.98], [-2.04, 9.6, 35.98], [-0.55, 9.5, 32.48], [-1.06, 10.84, 32.48], [-0.59, 9.47, 29.02], [-2.01, 9.64, 29.01], [1.35, 7.98, 39.55], [0.84, 9.33, 39.55], [1.3, 7.92, 35.98], [-0.12, 8.09, 35.98], [1.38, 7.98, 32.48], [0.86, 9.33, 32.49], [1.34, 7.96, 29.0], [-0.08, 8.13, 29.0], [1.74, 10.5, 39.55], [1.23, 11.85, 39.55], [1.69, 10.45, 35.98], [0.27, 10.62, 35.98], [1.76, 10.51, 32.49], [1.25, 11.85, 32.48], [1.72, 10.48, 29.02], [0.3, 10.64, 29.02], [-3.28, 5.95, 39.55], [-3.79, 7.3, 39.55], [-3.32, 5.9, 35.98], [0.66, 13.14, 35.98], [-3.25, 5.96, 32.47], [-3.76, 7.31, 32.48], [-3.29, 5.93, 29.01], [0.69, 13.17, 28.99]], "relaxed_positions_A": [[1.51, 6.77, 6.53], [2.26, 4.75, 6.81], [1.37, 2.82, 6.77], [-3.19, 8.33, 7.26], [-1.4, 8.45, 7.59], [-0.22, 13.74, 8.19], [-1.47, 11.81, 8.07], [1.18, 4.93, 8.63], [-0.04, 3.0, 8.72], [-4.13, 8.16, 8.95], [3.99, 6.8, 10.08], [2.69, 4.8, 10.25], [-1.48, 10.0, 10.46], [1.21, 3.19, 10.76], [-2.96, 8.41, 10.86], [1.4, 6.39, 11.47], [4.98, 6.58, 11.63], [-1.39, 12.17, 12.24], [-0.25, 10.22, 12.36], [-1.2, 7.91, 12.7], [-3.89, 8.59, 13.24], [2.45, 6.28, 13.57], [1.31, 4.33, 13.7], [-3.12, 9.92, 14.3], [-1.3, 10.11, 14.45], [-0.25, 8.1, 15.02], [3.92, 6.24, 15.19], [1.22, 6.53, 15.42], [0.0, 4.61, 15.71], [1.31, 2.59, 15.88], [-1.39, 8.41, 16.95], [2.7, 6.38, 17.12], [-1.48, 11.54, 17.4], [1.22, 4.76, 17.64], [-2.95, 9.97, 17.81], [-3.99, 7.96, 18.38], [-0.42, 8.15, 18.53], [4.01, 6.67, 19.13], [-0.25, 11.79, 19.26], [-1.2, 9.49, 19.59], [1.5, 3.09, 20.13], [-2.95, 7.85, 20.47], [1.31, 5.9, 20.59], [2.28, 4.43, 21.17], [-1.3, 11.69, 21.35], [-0.25, 9.66, 21.95], [-1.48, 7.81, 22.07], [-4.17, 8.07, 22.37], [-0.0, 6.19, 22.58], [1.31, 4.2, 22.74], [-1.41, 9.92, 23.84], [-2.72, 8.0, 24.1], [3.89, 6.08, 24.21], [1.25, 6.27, 24.76], [2.5, 4.35, 24.62], [1.33, 2.55, 25.25], [-0.47, 9.75, 25.52], [-1.3, 8.2, 26.03], [-0.42, 13.33, 26.05], [-1.18, 11.3, 26.25], [-3.88, 6.77, 6.53], [-3.14, 4.75, 6.81], [1.37, 9.89, 6.77], [2.21, 8.33, 7.26], [3.99, 8.45, 7.59], [-0.22, 6.66, 8.19], [-1.47, 4.74, 8.07], [1.18, 12.0, 8.63], [-0.04, 10.07, 8.72], [1.27, 8.16, 8.95], [-1.4, 6.8, 10.08], [-2.71, 4.8, 10.25], [-1.48, 2.92, 10.46], [1.21, 10.26, 10.76], [2.44, 8.41, 10.86], [-4.0, 6.39, 11.47], [-0.42, 6.58, 11.63], [-1.39, 5.1, 12.24], [-0.25, 3.15, 12.36], [4.2, 7.91, 12.7], [1.5, 8.59, 13.24], [-2.95, 6.28, 13.57], [1.31, 11.4, 13.7], [2.28, 9.92, 14.3], [-1.3, 3.04, 14.45], [-0.25, 1.02, 15.02], [-1.48, 6.24, 15.19], [-4.18, 6.53, 15.42], [0.0, 11.69, 15.71], [1.31, 9.66, 15.88], [4.01, 8.41, 16.95], [-2.7, 6.38, 17.12], [-1.48, 4.47, 17.4], [1.22, 11.84, 17.64], [2.45, 9.97, 17.81], [1.4, 7.96, 18.38], [-0.42, 1.08, 18.53], [-1.39, 6.67, 19.13], [-0.25, 4.72, 19.26], [-1.2, 2.41, 19.59], [1.5, 10.16, 20.13], [2.45, 7.85, 20.47], [-4.09, 5.9, 20.59], [-3.11, 4.43, 21.17], [-1.3, 4.61, 21.35], [-0.25, 2.58, 21.95], [3.92, 7.81, 22.07], [1.22, 8.07, 22.37], [-0.0, 13.27, 22.59], [1.31, 11.27, 22.74], [-1.41, 2.85, 23.84], [2.67, 8.0, 24.1], [-1.51, 6.08, 24.21], [-4.15, 6.26, 24.77], [-2.89, 4.35, 24.62], [1.33, 9.63, 25.25], [-0.46, 2.68, 25.51], [4.1, 8.2, 26.03], [-0.41, 6.27, 26.04], [-1.17, 4.23, 26.25], [-2.81, 8.6, 39.38], [2.07, 2.87, 39.38], [-2.86, 8.54, 35.82], [1.12, 1.64, 35.82], [-2.88, 8.42, 32.43], [2.01, 2.69, 32.43], [-2.88, 8.49, 29.04], [1.1, 1.59, 29.04], [2.97, 4.05, 39.38], [2.46, 5.4, 39.38], [2.92, 4.0, 35.82], [1.5, 4.16, 35.82], [2.91, 3.87, 32.44], [2.4, 5.22, 32.44], [2.91, 3.93, 29.06], [1.49, 4.1, 29.05], [-0.12, 12.13, 39.38], [4.77, 6.41, 39.38], [-0.16, 12.08, 35.82], [3.81, 5.17, 35.82], [-0.17, 11.95, 32.43], [4.71, 6.23, 32.44], [-0.18, 12.01, 29.07], [3.8, 5.11, 29.07], [0.27, 0.51, 39.38], [-0.24, 1.86, 39.38], [0.22, 0.46, 35.82], [4.2, 7.7, 35.82], [0.21, 0.34, 32.44], [-0.3, 1.69, 32.44], [0.2, 0.41, 29.06], [4.18, 7.64, 29.07], [0.66, 3.04, 39.38], [0.14, 4.39, 39.38], [0.61, 2.99, 35.82], [-0.81, 3.15, 35.82], [0.59, 2.86, 32.44], [0.08, 4.21, 32.43], [0.58, 2.93, 29.05], [-0.83, 3.09, 29.07], [1.04, 5.57, 39.38], [0.53, 6.92, 39.38], [0.99, 5.51, 35.82], [-0.42, 5.68, 35.82], [0.98, 5.38, 32.44], [0.47, 6.73, 32.44], [0.98, 5.45, 29.05], [-0.45, 5.62, 29.07], [3.35, 6.58, 39.38], [2.84, 7.93, 39.38], [3.3, 6.52, 35.82], [1.89, 6.69, 35.82], [3.29, 6.4, 32.44], [2.78, 7.75, 32.44], [3.29, 6.46, 29.06], [1.87, 6.63, 29.05], [3.74, 9.1, 39.38], [-2.17, 3.38, 39.38], [3.69, 9.05, 35.82], [2.27, 9.22, 35.82], [3.68, 8.92, 32.43], [-2.23, 3.2, 32.44], [3.67, 8.99, 29.07], [2.25, 9.15, 29.06], [-1.27, 4.56, 39.38], [-1.78, 5.91, 39.38], [-1.32, 4.5, 35.82], [-2.74, 4.67, 35.82], [-1.33, 4.37, 32.44], [-1.84, 5.73, 32.43], [-1.34, 4.44, 29.08], [-2.76, 4.61, 29.07], [-0.89, 7.08, 39.38], [-1.4, 8.43, 39.38], [-0.93, 7.03, 35.82], [-2.35, 7.2, 35.82], [-0.95, 6.9, 32.44], [-1.46, 8.25, 32.44], [-0.95, 6.97, 29.07], [-2.37, 7.14, 29.06], [-0.5, 9.61, 39.38], [-1.01, 10.96, 39.38], [-0.55, 9.56, 35.82], [-1.97, 9.72, 35.82], [-0.56, 9.43, 32.44], [-1.07, 10.78, 32.44], [-0.57, 9.5, 29.06], [-1.98, 9.66, 29.05], [1.43, 8.09, 39.38], [0.92, 9.44, 39.38], [1.38, 8.04, 35.82], [-0.04, 8.21, 35.82], [1.36, 7.91, 32.44], [0.86, 9.26, 32.44], [1.36, 7.98, 29.04], [-0.06, 8.15, 29.05], [1.81, 10.62, 39.38], [1.3, 11.97, 39.38], [1.76, 10.57, 35.82], [0.35, 10.73, 35.82], [1.75, 10.44, 32.43], [1.25, 11.79, 32.44], [1.75, 10.5, 29.06], [0.33, 10.66, 29.06], [-3.2, 6.07, 39.38], [-3.71, 7.42, 39.38], [-3.25, 6.02, 35.82], [0.73, 13.26, 35.82], [-3.26, 5.89, 32.43], [-3.77, 7.24, 32.43], [-3.26, 5.96, 29.06], [0.71, 13.2, 29.06]], "largest_force_eV_per_A": 0.238}, "notes_on_the_results": {"warnings": ["C has few states at its Fermi level, which its faces, strain or doping can therefore move, and it's calculated without spin–orbit coupling. On this k-mesh its slab shows a gap of 0.19 eV, within which that level is unsure, and the standard errors allow half of it."]}, "run_times": ["structure search with the learned potential PET-MAD and D3 (232 atoms): 727 s on 16 vCPUs (Intel Xeon).", "r²SCAN+rVV10 potentials and edges of a bulk crystal in our DFT code (20 atoms): 9 s on 16 vCPUs (AMD EPYC).", "HSE06 band edges of a bulk crystal in our DFT code (20 atoms): 7 s on 60 vCPUs (AMD EPYC).", "r²SCAN+rVV10 relaxation of a slab in our DFT code, 3 runs (112 to 232 atoms): 88 to 526 s each on 16 vCPUs (Intel Xeon).", "r²SCAN+rVV10 single point of a slab in our DFT code, 2 runs (120 to 232 atoms): 224 to 460 s each on 60 vCPUs (Intel Xeon).", "r²SCAN+rVV10 single point of a slab in our DFT code (112 atoms): 109 s on 16 vCPUs (Intel Xeon)."]}